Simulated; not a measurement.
{"property": "local vibrational modes of a defect", "host": "quartz-type GeO₂", "formula": "GeO2", "defect": "Hf on a site of Ge paired with P on a site of Ge", "symbol": "Hf_Ge–P_Ge", "charge": "+1", "space_group_of_the_host": "P3_121", "series": ["Local modes of P on a site of Ge paired with another defect, in quartz-type GeO₂", "Local modes of Hf_Ge–P_Ge in quartz-type GeO₂, by charge", "Local modes of Hf_Ge–P_Ge(+1) across hosts"], "method": "Every value is calculated by DFT, and not measured, in the plane-wave PAW program VASP 6.6.1, and is in the meta-GGA r²SCAN unless it's under another method's name. The cell has 72 sites, on the lattice of r²SCAN in our DFT code, with one mean-value k-point, a cutoff of 500 eV and the PAW files Ge_d, Hf_sv_GW, O_GW_new and P_GW. Its charge has a uniform background, and its forces no correction for that. Each run began with a rough one in PBEsol, from neutral atoms, whose mismatch in charge can set off a BRMIX warning there. The form and spin that it starts from were the lowest at this charge in HSE06, in a search of many sites, shapes and spins in our DFT code, on an earlier build, in which this charge is stable for some Fermi levels. That leaves out states whose carrier spreads into the host's bands. Such a search misses a lower form in about 4% of cases. r²SCAN relaxed that start, and moved the light atom (P#1) by ±0.02 Å along three axes. The other force constants began as the perfect supercell's in r²SCAN, with guessed springs for new bonds. Those that a local mode needs were then calculated, by further moves along it, until at least 95% of it lay along calculated moves. That analysis is by our own code. To compare methods, the screened hybrid HSE06 and the GGAs PBEsol and RPBE were each set to relax the defect in that cell, and to move it there along the highest of those modes, up to three (only the highest of a degenerate set), allowing for a small change in their shape. All keep that one lattice. Each method's own would change its values. There is no dispersion term, spin–orbit coupling, temperature or zero-point expansion of the lattice.", "lab_check": "For modes of heavier atoms, r²SCAN passed a check against 45 measured lines in semiconductors, with none in an oxide. It found no mode for one. Its harmonic values of the rest were 2.0% off on average and 9% at worst, and its changes between defects in one host were 8% off, with the right sign in 269 of the 270 that were over 3%. HSE06 was about 2% off, and PBEsol and RPBE 3 to 4% too low. Over both H and heavier atoms, 45 isotope shifts were 4.6% off. Most of the measured lines were read in abstracts, reviews and tables, and no mode in a gap of the host's bands was among them.", "known_error": "In 95 defects in oxides, nitrides and other crystals with wide gaps, a cell of about twice this size changed local modes by 0.5% on average and 2.6% at most, but for one that relaxed otherwise. A 2×2×2 k-mesh changed those of about 120 defects by 0.2% on average and 3% at most. Harder PAW files at 950 eV changed 115 defects' modes by 0.5% on average and 7% at most. Moving every atom changed three defects' by at most 0.2%. A mode near a band's edge can count as local in one cell and not in another, and one can be missed if it's weakly localised, above all in a gap, or if it lies mostly on a displaced neighbour. Under 1,000 cm⁻¹ HSE06's values, which come from its forces, are now and then rough. ", "definitions": "A local mode here lies outside the perfect crystal's phonon bands (over 1% above their top, or in a gap and 2.5% clear of them), and has at least 30% of its kinetic energy on the light atoms and their neighbours. The defect's other atoms may have modes of their own, which are given apart, and only where they were calculated and lie over 2% above the bands. The point group is that of the atoms within about 3 Å of the defect, to 0.05 Å. Modes that it makes degenerate are given as one, at their mean, since the cell's shape and its k-points can split them, and can lower the point group too. Wavenumbers are harmonic unless they're called anharmonic, and are for each element's commonest isotope. Whether a mode shows in infrared absorption or Raman scattering isn't calculated. A light atom's force constants and own wavenumbers are with every other atom held, along its three principal axes, and aren't lines of a spectrum. Its quartiles are those of the wavenumbers among which its kinetic energy along that axis is shared once all atoms move. Inside the host's bands these are rough, since they rest mostly on the perfect crystal's force constants, and are no sharp lines. A small v is a vacancy.", "notes": ["The perfect host's force constants were calculated with the PAW file Ge_d_GW in place of Ge_d."], "structure_in_r²SCAN": {"shape": "One P lies on a 4-fold site of Ge, with 4 O at 1.52 to 1.55 Å. One Hf lies on a 4-fold site of Ge, with 4 O at 1.92 to 2.02 Å. Those two atoms are 3.27 Å apart.", "point_group": "C1", "atoms_Å": {"P#1": "0.000 0.000 0.000", "O#2": "1.436 0.215 -0.451", "O#3": "-0.586 1.340 0.462", "O#4": "-0.761 -0.555 -1.229", "O#5": "-0.076 -1.009 1.175", "Hf#6": "2.585 -0.506 -1.941", "Ge#7": "-2.414 -0.377 -1.918", "Ge#8": "1.011 -2.346 1.711"}, "largest_force_left_eV/Å": 0.007}, "electrons_in_r²SCAN": {"net_spin_μB": 0, "least_gap_within_one_spin_at_the_k_point_eV": 4.6, "energies_of_other_net_spins_above_it_unrelaxed_eV": {"2 μB": 4.6}}, "top_of_the_host's_phonon_bands_in_r²SCAN": "985 cm⁻¹, from the force constants of a perfect cell of 126 sites. Those lack the long-range field of the longest longitudinal optical waves, which may lie higher, or in a gap. Without that field a gap among the optical bands can also close, and a mode in it then isn't listed.", "local_modes": [{"r²SCAN_wavenumber_cm⁻¹": 1124, "degeneracy": 1, "lies": "14% above the host's phonon bands", "motion": "It mainly stretches O#2–P#1.", "shares_of_its_kinetic_energy": {"O#2": 0.48, "P#1": 0.34, "O#3": 0.1}, "moves_for_a_longest_of_1": {"P#1": "-0.54 0.12 0.26", "O#2": "0.93 0.08 -0.37", "O#3": "0.20 -0.37 -0.19", "O#4": "-0.02 -0.01 -0.04", "O#5": "0.02 0.02 -0.05"}, "changes_of_bonds_with_those_moves": {"P#1–O#2": 1.56, "P#1–O#3": -0.85, "P#1–O#5": -0.2}, "direction_of_P#1's_move": "64° from the c axis", "isotopes_in_r²SCAN": [{"change": "¹⁸O in place of ¹⁶O at O#2", "wavenumber_cm⁻¹": 1106, "shift_cm⁻¹": -18.2}], "by_method_cm⁻¹": {"r²SCAN": 1124, "HSE06": 1147, "PBEsol": 1097, "RPBE": 1078}, "methods'_range_as_%_of_their_mean": 6.2}, {"r²SCAN_wavenumber_cm⁻¹": 1091, "degeneracy": 1, "lies": "11% above the host's phonon bands", "motion": "It mainly stretches O#3–P#1.", "shares_of_its_kinetic_energy": {"O#3": 0.52, "P#1": 0.24, "O#2": 0.15}, "moves_for_a_longest_of_1": {"P#1": "-0.08 -0.48 -0.07", "O#2": "0.49 0.02 -0.22", "O#3": "-0.45 0.77 0.45", "O#4": "0.08 0.05 0.11", "O#5": "-0.01 0.12 -0.12"}, "changes_of_bonds_with_those_moves": {"P#1–O#2": 0.65, "P#1–O#3": 1.39, "P#1–O#4": -0.41, "P#1–O#5": -0.43}, "direction_of_P#1's_move": "82° from the c axis", "isotopes_in_r²SCAN": [{"change": "¹⁸O in place of ¹⁶O at O#3", "wavenumber_cm⁻¹": 1061, "shift_cm⁻¹": -30.7}], "by_method_cm⁻¹": {"r²SCAN": 1091, "HSE06": 1116, "PBEsol": 1061, "RPBE": 1038}, "methods'_range_as_%_of_their_mean": 7.2}, {"r²SCAN_wavenumber_cm⁻¹": 1066, "degeneracy": 1, "lies": "8% above the host's phonon bands", "motion": "It mainly stretches O#4–P#1.", "shares_of_its_kinetic_energy": {"O#4": 0.5, "P#1": 0.28, "O#5": 0.1}, "moves_for_a_longest_of_1": {"P#1": "0.25 -0.05 0.47", "O#3": "-0.07 0.08 0.05", "O#4": "-0.66 -0.24 -0.71", "O#5": "-0.05 0.33 -0.31"}, "changes_of_bonds_with_those_moves": {"P#1–O#3": 0.12, "P#1–O#4": 1.45, "P#1–O#5": -0.82}, "direction_of_P#1's_move": "29° from the c axis", "isotopes_in_r²SCAN": [{"change": "¹⁸O in place of ¹⁶O at O#4", "wavenumber_cm⁻¹": 1051, "shift_cm⁻¹": -15.2}], "by_method_cm⁻¹": {"r²SCAN": 1066, "HSE06": 1094, "PBEsol": 1039, "RPBE": 1007}, "methods'_range_as_%_of_their_mean": 8.3}, {"r²SCAN_wavenumber_cm⁻¹": 1040, "degeneracy": 1, "lies": "6% above the host's phonon bands, but so near them that the longest longitudinal optical waves, which the cell lacks, may reach it", "motion": "It's mostly a motion of other atoms, with under a tenth of its kinetic energy on P#1.", "shares_of_its_kinetic_energy": {"O#5": 0.55, "O#4": 0.18, "P#1": 0.09, "O#3": 0.07, "O#2": 0.05}, "moves_for_a_longest_of_1": {"P#1": "0.07 0.24 -0.16", "O#2": "0.28 -0.03 -0.13", "O#3": "-0.18 0.26 0.17", "O#4": "-0.39 -0.13 -0.39", "O#5": "0.13 -0.72 0.68"}, "changes_of_bonds_with_those_moves": {"P#1–O#2": 0.15, "P#1–O#3": 0.21, "P#1–O#4": 0.54, "P#1–O#5": 1.25}, "isotopes_in_r²SCAN": [{"change": "¹⁸O in place of ¹⁶O at O#5", "wavenumber_cm⁻¹": 1005, "shift_cm⁻¹": -35.0}]}, {"r²SCAN_wavenumber_cm⁻¹": 671, "degeneracy": 1, "lies": "in the gap between the host's phonon bands, from 613 to 855 cm⁻¹", "shares_of_its_kinetic_energy": {"P#1": 0.27, "O#3": 0.22, "O#2": 0.17, "O#4": 0.14, "O#5": 0.09, "Ge#7": 0.02}, "moves_for_a_longest_of_1": {"P#1": "-0.25 -0.74 -0.12", "O#2": "-0.10 0.65 0.59", "O#3": "0.61 0.19 -0.77", "O#4": "-0.63 0.47 -0.15", "O#5": "0.52 -0.22 0.26", "Ge#7": "0.14 -0.04 0.04", "Ge#8": "-0.08 0.08 -0.05"}, "changes_of_bonds_with_those_moves": {"P#1–O#2": 0.13, "P#1–O#3": 0.29, "P#1–O#4": -0.22}, "direction_of_P#1's_move": "81° from the c axis"}, {"r²SCAN_wavenumber_cm⁻¹": 657, "degeneracy": 1, "lies": "in the gap between the host's phonon bands, from 613 to 855 cm⁻¹", "shares_of_its_kinetic_energy": {"O#5": 0.29, "P#1": 0.26, "O#4": 0.2, "O#3": 0.06, "Ge#8": 0.06, "O#2": 0.05, "Ge#7": 0.04}, "moves_for_a_longest_of_1": {"P#1": "0.09 0.03 -0.67", "O#2": "0.37 0.09 0.14", "O#3": "0.01 -0.41 0.23", "O#4": "-0.80 0.15 0.15", "O#5": "-0.74 0.66 0.16", "Ge#7": "0.16 -0.03 0.04", "Ge#8": "0.14 -0.14 0.04"}, "changes_of_bonds_with_those_moves": {"P#1–O#4": -0.26, "P#1–O#5": 0.26}, "direction_of_P#1's_move": "8° from the c axis"}, {"r²SCAN_wavenumber_cm⁻¹": 413, "degeneracy": 1, "lies": "in the gap between the host's phonon bands, from 330 to 444 cm⁻¹", "motion": "It's mostly a motion of other atoms, with under a tenth of its kinetic energy on P#1.", "shares_of_its_kinetic_energy": {"O#3": 0.3, "O#4": 0.17, "O#5": 0.15, "O#2": 0.12, "P#1": 0.08, "Ge#8": 0.02}, "moves_for_a_longest_of_1": {"P#1": "0.08 0.29 -0.23", "O#2": "0.39 -0.30 0.38", "O#3": "0.24 0.70 -0.68", "O#4": "-0.15 -0.68 0.29", "O#5": "-0.05 -0.25 -0.66", "Ge#7": "-0.05 0.02 -0.02", "Ge#8": "0.08 -0.10 0.03"}, "changes_of_bonds_with_those_moves": {"P#1–O#3": 0.16}}, {"r²SCAN_wavenumber_cm⁻¹": 400, "degeneracy": 1, "lies": "in the gap between the host's phonon bands, from 330 to 444 cm⁻¹", "shares_of_its_kinetic_energy": {"O#2": 0.29, "O#4": 0.19, "O#5": 0.15, "P#1": 0.11, "O#3": 0.11, "Hf#6": 0.04}, "moves_for_a_longest_of_1": {"P#1": "0.15 0.14 0.40", "O#2": "0.18 0.82 0.54", "O#3": "-0.60 -0.06 -0.07", "O#4": "-0.32 0.16 0.72", "O#5": "-0.50 -0.49 -0.14", "Hf#6": "0.05 -0.04 -0.08", "Ge#7": "-0.09 0.00 -0.04"}}, {"r²SCAN_wavenumber_cm⁻¹": 369, "degeneracy": 1, "lies": "in the gap between the host's phonon bands, from 330 to 444 cm⁻¹", "shares_of_its_kinetic_energy": {"P#1": 0.16, "O#2": 0.16, "O#3": 0.16, "O#4": 0.12, "Ge#7": 0.1, "Ge#8": 0.08, "O#5": 0.07}, "moves_for_a_longest_of_1": {"P#1": "0.60 -0.32 -0.24", "O#2": "0.79 0.29 0.54", "O#3": "0.20 -0.80 0.53", "O#4": "0.27 -0.82 0.07", "O#5": "0.63 0.02 -0.01", "Ge#7": "-0.35 0.02 -0.12", "Ge#8": "-0.20 0.25 -0.08"}}], "light_atoms_in_r²SCAN": [{"atom": "P#1", "neighbours_Å": {"O#2": 1.52, "O#3": 1.534, "O#4": 1.549, "O#5": 1.55}, "principal_axes": [{"axis": "-0.85 0.33 0.42", "force_constant_eV/Å²": 69.3, "own_wavenumber_cm⁻¹": 780, "quartiles_cm⁻¹": [370, 610, 1120]}, {"axis": "-0.10 -0.87 0.49", "force_constant_eV/Å²": 59.8, "own_wavenumber_cm⁻¹": 725, "quartiles_cm⁻¹": [240, 660, 1040]}, {"axis": "0.52 0.37 0.76", "force_constant_eV/Å²": 59.0, "own_wavenumber_cm⁻¹": 719, "quartiles_cm⁻¹": [320, 660, 1070]}]}], "bonds_by_method_Å": {"mean from P#1 to O#2, O#3, O#4 and O#5": {"r²SCAN": 1.538, "HSE06": 1.534, "PBEsol": 1.549, "RPBE": 1.558}}, "host_crystal": {"primitive_cell_Å": ["4.9873 0.0000 0.0000", "-2.4936 4.3191 0.0000", "0.0000 0.0000 5.6746"], "supercell_matrices": {"72 sites": [[-1, -2, -1], [1, 2, -1], [2, 0, 1]]}}, "run_times": ["r²SCAN relaxation, force constants and local modes, in VASP, in the small cell (72 atoms): 7,139 s on 16 vCPUs (AMD EPYC).", "HSE06 relaxation and displacements, in VASP, in the small cell (72 atoms): 5,998 s on 32 vCPUs (AMD EPYC).", "PBEsol relaxation and displacements, in VASP, in the small cell (72 atoms): 1,111 s on 16 vCPUs (AMD EPYC).", "RPBE relaxation and displacements, in VASP, in the small cell (72 atoms): 1,223 s on 16 vCPUs (AMD EPYC).", "r²SCAN single point at another spin, in VASP, in the small cell (72 atoms): 233 s on 16 vCPUs (AMD EPYC)."]}